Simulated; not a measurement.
{"material": "P-3m1 Ge₂Sb₂Te₅(0001) on Fm-3m BaF₂(111)", "family": "junctions of semiconductors and insulators", "design": {"substrate": "BaF2", "film": "Ge2Sb2Te5", "fit": 1}, "method": "One abrupt interface between two stoichiometric slabs in vacuum, at 0 K, with the film strained to the substrate. Indices are on the axes of each space group's standard setting. Each crystal was relaxed beforehand in r²SCAN+rVV10 in VASP. The learned potential PET-MAD ranked its faces and endings, and with D3 chose the arrangement, and but for magnetic metals and some other magnets set the film's thinning and inner displacements and each slab's far face, which DFT holds as they are. r²SCAN+rVV10 in our DFT code (PAW, 480 eV, dipole correction) relaxed up to 6 Å on each side of the interface, and the same atoms of each slab alone, for up to three pairs of endings. The values are those of the pair with the highest work of separation less the cost of its two cuts, which is the potential's less what the bare slabs gain in DFT. Band edges are those of the unstrained bulk crystals in HSE06, plus any spin–orbit shift from r²SCAN in VASP, lined up by the atoms' potentials in each slab's middle, and followed to the interface along any field there.", "check_against_measurements": {"summary": "The valence offsets were compared with published measurements on 103 pairs, whatever face was measured, and the conduction offsets on 40, many of them derived from measured gaps. They were 0.91 and 0.93 eV off (root mean square). Half of the valence offsets were within 0.38 eV, but 19 missed by over 1 eV, and the worst by 3.9 eV. Sorted afterwards, those with a face that is said to be made neutral by a partly filled plane, or with a warning of a field, did no better than predicting no change, and those with a gap of over 6 eV were about 1.2 eV off. The work and the dipole are unchecked. About a fifth of the library was added after this comparison: most of its magnets, ordered alloys and semimetals, every crystal of over 24 atoms, and those with Pr, Nd or a noble gas.", "properties": {"valence offset": {"bar": "missed, with a mean error in a change of 0.92 eV, against a bar of 0.35 and 1.76 for predicting no change", "least_change_taken_as_resolved": "0.95 eV"}, "conduction offset": {"bar": "missed, with a mean error in a change of 0.70 eV, against a bar of 0.35 and 1.42 for predicting no change", "least_change_taken_as_resolved": "0.95 eV"}}}, "known_limit": "Our DFT code often warns that a k-mesh, which is shifted off Γ, lacks the crystal's symmetry. For 107 bulk crystals with that warning, the HSE06 gaps were within 0.1 eV of VASP's. Its effect on the slabs is untested.", "warnings": ["Spin–orbit coupling may close or invert Ge₂Sb₂Te₅'s gap, which these edges don't allow for, so they may be out by a few tenths of an eV.", "Ge₂Sb₂Te₅ is a small ordered cell, which stands for a crystal whose mixed atoms are usually disordered. Its gap and band edges may differ from a random one's by a few tenths of an eV.", "Nothing tests how far the two crystals would react in time, or whether this interface could be grown. Other faces, endings or oxygen contents can give very different values."], "substrate": {"formula": "BaF2", "space_group": "Fm-3m", "lattice_lengths_A": [6.155, 6.155, 6.155], "face": "(111)", "cells_in_the_ending": 1, "outer_planes_before_relaxing": "F, Ba at 0.9 Å, F at 1.8 Å", "on_the_relaxed_bare_face": "each element's outermost atom lies at a depth of 0.0 Å for F and 0.8 Å for Ba", "hse06_gap_eV": 8.84, "r2scan_rvv10_gap_without_spin_orbit_coupling_eV": 7.31, "spin_orbit_coupling_included": true, "bare_ionisation_energy_eV": 8.93, "bare_electron_affinity_eV": 0.09}, "film": {"formula": "Ge2Sb2Te5", "space_group": "P-3m1", "lattice_lengths_A": [4.243, 4.243, 17.33], "face": "(0001)", "cells_in_the_ending": 1, "outer_planes_before_relaxing": "Te, Sb at 1.7 Å", "on_the_relaxed_bare_face": "each element's outermost atom lies at a depth of 0.0 Å for Te, 1.7 Å for Sb and 5.3 Å for Ge", "note": "The lattice lengths are the unstrained crystal's, and the bare levels the strained film's.", "hse06_gap_eV": 0.33, "r2scan_rvv10_gap_without_spin_orbit_coupling_eV": 0.37, "spin_orbit_coupling_included": true, "bare_ionisation_energy_eV": 4.79, "bare_electron_affinity_eV": 4.46}, "fit": "1 cell of Ge₂Sb₂Te₅(0001) on 1 of BaF₂(111), with [2-1-10] along [10-1], in 16.4 Å² and 36 atoms; the film is strained by +2.6% and +2.6% in the plane and −2.5% along its normal", "values": {"valence_offset_eV": 4.23, "conduction_offset_eV": -4.27, "work_of_separation_J_per_m2": 0.3, "shortest_distance_across_A": 3.5, "interface_dipole_eV": 0.09, "alignment": "straddling (type I), with the lower conduction edge in Ge₂Sb₂Te₅ and the higher valence edge in Ge₂Sb₂Te₅"}, "standard_errors": {}, "definitions": {"valence_offset_eV": "The film's valence edge less the substrate's.", "conduction_offset_eV": "The film's conduction edge less the substrate's.", "work_of_separation_J_per_m2": "The energy to part the interface into two relaxed slabs, with the film still strained.", "shortest_distance_across_A": "The shortest distance between an atom of the substrate and one of the film.", "interface_dipole_eV": "How far joining raises the film's levels against the substrate's, from where a common vacuum level puts them."}, "search": ["the learned potential PET-MAD, with D3's dispersion, relaxed 32 placings, and has a work of separation of 0.28 J/m² for this one", "BaF₂ ends, before relaxing and in one cell of its face, in F, Ba at 0.9 Å, F at 1.8 Å", "Ge₂Sb₂Te₅ ends, before relaxing and in one cell of its face, in Te, Sb at 1.7 Å"], "other_endings": [], "bonding": "shortest distance across 3.50 Å (Te–F, the film's atom first); contacts within 1.17 times their covalent radii and 0.7 Å of both atoms' shortest: Te–Ba 6.1 per nm² at 4.13 Å", "structure": {"cell_A": [[4.352, 0.0, 0.0], [-2.176, 3.769, 0.0], [0.0, 0.0, 67.2]], "symbols": "F Ba F F Ba F F Ba F F Ba F F Ba F F Ba F Te Sb Te Ge Te Ge Te Sb Te Te Sb Te Ge Te Ge Te Sb Te", "substrate_atoms": 18, "positions_from_the_learned_potential_A": [[2.18, 3.77, 7.23], [2.17, 1.25, 8.05], [-0.0, 2.51, 8.96], [2.18, 1.26, 10.7], [-0.0, 2.51, 11.61], [0.0, 0.0, 12.51], [0.0, 2.51, 14.28], [0.0, 0.0, 15.17], [2.18, 1.26, 16.06], [0.0, 0.0, 17.84], [2.18, 1.26, 18.73], [0.0, 2.51, 19.61], [2.18, 1.26, 21.39], [-0.0, 2.51, 22.29], [0.0, 0.0, 23.2], [0.01, 2.52, 24.94], [0.0, 0.01, 25.84], [2.18, 1.27, 26.66], [2.21, 1.36, 59.97], [0.04, 0.1, 58.32], [0.04, 2.61, 56.35], [2.21, 1.36, 54.71], [0.03, 0.1, 53.03], [0.03, 2.61, 51.34], [2.21, 1.35, 49.71], [0.03, 0.1, 47.73], [0.03, 2.61, 46.08], [2.21, 1.35, 43.07], [0.03, 0.1, 41.41], [0.03, 2.61, 39.43], [2.21, 1.36, 37.81], [0.03, 0.1, 36.12], [0.03, 2.61, 34.43], [2.21, 1.34, 32.82], [0.04, 0.11, 30.84], [0.03, 2.6, 29.2]], "relaxed_positions_A": [[2.18, 3.77, 7.23], [2.17, 1.25, 8.05], [-0.0, 2.51, 8.96], [2.18, 1.26, 10.7], [-0.0, 2.51, 11.61], [0.0, 0.0, 12.51], [0.0, 2.51, 14.28], [0.0, 0.0, 15.17], [2.18, 1.26, 16.06], [0.0, 0.0, 17.84], [2.18, 1.26, 18.73], [0.0, 2.51, 19.61], [2.18, 1.26, 21.39], [0.0, 2.51, 22.29], [0.0, 0.0, 23.2], [0.01, 2.52, 24.93], [0.01, 0.01, 25.84], [2.19, 1.26, 26.65], [2.19, 1.36, 60.0], [0.02, 0.11, 58.34], [0.01, 2.61, 56.37], [2.19, 1.36, 54.74], [0.01, 0.1, 53.05], [0.01, 2.62, 51.36], [2.19, 1.36, 49.74], [0.01, 0.1, 47.76], [0.01, 2.61, 46.1], [2.19, 1.36, 43.09], [0.01, 0.1, 41.44], [0.01, 2.61, 39.46], [2.19, 1.36, 37.83], [0.01, 0.1, 36.15], [0.01, 2.62, 34.46], [2.21, 1.34, 32.8], [0.0, 0.12, 30.83], [0.03, 2.59, 29.16]], "largest_force_eV_per_A": 0.049}, "run_times": ["structure search with the learned potential PET-MAD and D3 (36 atoms): 107 s on 16 vCPUs (AMD EPYC).", "r²SCAN+rVV10 potentials and edges of a bulk crystal in our DFT code, 2 runs (3 to 9 atoms): 9 to 10 s each on 16 vCPUs (AMD EPYC).", "HSE06 band edges of a bulk crystal in our DFT code, 2 runs (3 to 9 atoms): 6 to 17 s each on 16 vCPUs (AMD EPYC).", "r²SCAN+rVV10 relaxation of a slab in our DFT code, 3 runs (18 to 36 atoms): 12 to 91 s each on 16 vCPUs (AMD EPYC, Intel Xeon).", "r²SCAN+rVV10 single point of a slab in our DFT code, 3 runs (18 to 36 atoms): 14 to 54 s each on 16 vCPUs (AMD EPYC)."]}